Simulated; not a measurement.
{"formula": "Zr2Mn2Sn", "space_group": "Cmmm", "property": "Bader charges", "method": {"name": "r²SCAN, with Bader's analysis of the density", "program": "our DFT code", "known_error": "In our tests on over 100 crystals, our DFT code's and VASP's mean charges of an element differed by 0.01 e in the median, and by about 0.3 e at most, in perchlorates, where our DFT code's match a calculation with all the electrons."}, "notes": ["A Bader charge is not an oxidation state: in a salt it's usually smaller, and in an alloy it also counts how the atoms share the space.", "Our own script averages the atoms' charges, and gives any maximum of the density on a bond between two like atoms of a non-metal or metalloid to those atoms.", "Electrons between the atoms, as in an electride, count as an atom's unless the density has a maximum there.", "The values leave out spin–orbit coupling.", "The remaining notes are on the crystal's structure and ground state.", "r²SCAN can give a metal moments that are too large, or that the real one lacks, and can choose the wrong order.", "r²SCAN's large moments on Mn made several metals' volumes over 5% too large in our tests."], "caution": "The crystal's structure or ground state is in some doubt; see the notes after the results.", "structure": {"cell": {"a": 4.288, "b": 14.003, "c": 3.235}, "sites": [["Zr", "4i", 0, 0.1201, 0], ["Mn", "4j", 0, 0.2977, 0.5], ["Sn", "2c", 0.5, 0, 0.5]], "relaxed_in": "r²SCAN", "starting_structure": "a guess, made by putting other elements into a structure that a learned potential had relaxed, and scaling its cell"}, "values": {"mean_charges_e": {"Zr": 1.09, "Mn": -0.56, "Sn": -1.06}, "mean_basin_volumes_Å3": {"Zr": 17.0, "Mn": 17.9, "Sn": 27.2}}, "ground_state": {"method": "r²SCAN", "program": "our DFT code", "energy_above_hull_meV_per_atom": 179, "magnetic_order": "antiferromagnetic"}, "notes_on_the_results": {"notes": ["The remaining notes are on the crystal's structure and ground state.", "Another structure of this formula, one built by analogy in space group P4/mbm, lies 69 meV per atom below the crystal.", "In its magnetic order, a distortion strains the crystal by up to 1.3% and shifts atoms by up to 0.06 Å, which is averaged out in the structure that is given."]}, "run_times": {"this_property": ["Our DFT code, r²SCAN single point with Bader charges (10 atoms, 462 k-points, spin-polarised): 33 s on 16 vCPUs (AMD EPYC)."]}}